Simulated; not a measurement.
{"title": "Ordered monolayers of R–PO(OH)₂ (R = 12,12,12-trifluorododecyl) on bare rutile TiO₂(110)", "method": "Plane-wave PAW DFT in VASP 6.6.1, at 0 K with no vibrations. rev-vdW-DF2 relaxed the structures, and r²SCAN+rVV10, optB88-vdW and BEEF-vdW are single points on those. The three vdW-DFs use VASP's recommended PAW datasets at 500 eV, and r²SCAN+rVV10 harder ones at 600 eV. The single points have real-space projectors, a dipole correction and on a metal a finer mesh of k-points than the relaxations. Smearing is Gaussian, of 0.15 eV on a metal and otherwise 0.03, and energies are extrapolated to none. At each density, rigid molecules with extended chains were packed from random starts, the learned potential PET-MAD-S with D3 relaxed and varied the best of those, and DFT relaxed the lowest few. The free molecule is the lowest of up to four conformers, with its chain extended. A second search on the potential began from the lowest arrangements of the heads and their protons that it had found with ethyl tails.", "known_errors": "This kind of calculation missed our marks against measured monolayers, each of which was compared at its measured density, or else at the one with the lowest energy per molecule. For 33 layers the change of work function was off by 0.5 to 0.6 eV (69 to 87%, by the functional), mostly too negative, which is about as poor as guessing one value. Only 8 of those were measured from a clean face, and there rev-vdW-DF2 was off by 0.4 eV (56%). The tilts of 22 were off by 23° (109%), mostly too large. The thicknesses of 13 were off by 18%, and the densities of 18 by 19%, both mostly too small. The energies are unchecked. A second, harder search of 55 random layers found a packing over 0.1 eV lower for 3 of them, by up to 0.3 eV (16%). It moved their changes of work function, which depend strongly on the packing, by about 0.14 eV (12%) on average, and by up to 1.6 eV. Finer k-points moved 16 layers' energies by at most 0.02 eV (0.3% on average). The layer is a perfect crystal with at most three molecules in its cell, on a flat face. So small a cell can space the heads unevenly, which overstates a layer's crowding. A real layer has disordered chains, domains and pinholes, and may rebuild the face, as thiolates do on Cu, Ag and Au by binding adatoms. The search started from the stated form of the head, with acidic protons free to move, so another form may be lower. No barrier to forming the layer, or to its falling apart, was calculated. The energies leave out the entropy that a gas loses on binding, and any solvent, so they don't by themselves say which density forms. ", "face": {"name": "bare rutile TiO₂(110)", "made": "The slab was cut from the bulk crystal, with 3 trilayers, of which the lowest is held. Its back has split water, which stands in for the crystal below. It keeps the lattice constants of r²SCAN+rVV10, and was relaxed again in each layer's own cell.", "caveat": "Binding on this face swings with the number of layers. On the bare slab, split water is bound about 0.1 eV (8%) more strongly than the mean for six and seven layers, and NH₃ within 2% of it. The slab's highest filled level lies in its lower half, about 0.3 eV inside the upper half's gap."}, "molecule": {"formula": "C₁₂H₂₄F₃O₃P", "smiles": "OP(=O)(O)CCCCCCCCCCCC(F)(F)F", "R": "12,12,12-trifluorododecyl"}, "equation": "R–PO(OH)₂ → RPO₃H* + H*", "notation": "* marks what is on the face, and a negative energy is downhill from the clean face and the gas. The H* is on one of the face's anions. A tilt is from the face's normal, and the thickness runs from the clean face's highest atom to each molecule's highest, both other than H, and is averaged over the cell's molecules. The change of work function is that of the vacuum level over the face, against that under the slab. It leaves out band bending.", "layers": [{"molecules_per_nm²": 3.92, "area_per_molecule_Å²": 25.5, "molecules_in_the_cell": 3, "k_points": "2×3", "energy_of_the_equation_per_molecule_eV": {"rev-vdW-DF2": -3.07, "r²SCAN+rVV10": -3.3, "optB88-vdW": -3.64, "BEEF-vdW": -2.4}, "energy_per_area_in_rev-vdW-DF2_eV_per_nm²": -12.0, "change_of_work_function_eV": {"rev-vdW-DF2": -0.25, "r²SCAN+rVV10": -0.23, "optB88-vdW": -0.24, "BEEF-vdW": -0.16}, "tilt_of_each_tail_degrees": [40, 43, 41], "thickness_Å": 14.9, "gauche_bonds_within_the_cell's_tails": 0, "each_molecule's_bonds_to_the_face_Å": ["O–Ti 2.00, O–Ti 2.10", "none", "O–Ti 2.02, O–Ti 2.05"], "packings_relaxed_with_the_potential": 477, "DFT's_other_packings_above_it_eV_per_molecule": [0.01, 0.1], "notes_on_the_results": {"doubts": ["Not every molecule has a bond to the face, going by distances.", "Protons moved as it relaxed. In each cell the molecules have given 2 to the face, where by the equation they give 3. The values are of the relaxed structure."]}}, {"molecules_per_nm²": 3.49, "area_per_molecule_Å²": 28.7, "molecules_in_the_cell": 2, "k_points": "2×3", "energy_of_the_equation_per_molecule_eV": {"rev-vdW-DF2": -3.3, "r²SCAN+rVV10": -3.59, "optB88-vdW": -3.89, "BEEF-vdW": -2.56}, "energy_per_area_in_rev-vdW-DF2_eV_per_nm²": -11.5, "change_of_work_function_eV": {"rev-vdW-DF2": -0.52, "r²SCAN+rVV10": -0.53, "optB88-vdW": -0.52, "BEEF-vdW": -0.46}, "tilt_of_each_tail_degrees": [51, 50], "thickness_Å": 13.0, "gauche_bonds_within_the_cell's_tails": 0, "each_molecule's_bonds_to_the_face_Å": ["O–Ti 2.13, O–Ti 2.14", "O–Ti 1.99"], "packings_relaxed_with_the_potential": 480, "DFT's_other_packings_above_it_eV_per_molecule": [0.06, 0.13], "notes_on_the_results": {"doubts": ["Protons moved as it relaxed. In each cell the molecules have given 1 to the face, where by the equation they give 2. The values are of the relaxed structure."]}}, {"molecules_per_nm²": 2.61, "area_per_molecule_Å²": 38.3, "molecules_in_the_cell": 1, "k_points": "3×3", "energy_of_the_equation_per_molecule_eV": {"rev-vdW-DF2": -3.55, "r²SCAN+rVV10": -3.87, "optB88-vdW": -4.13, "BEEF-vdW": -2.8}, "energy_per_area_in_rev-vdW-DF2_eV_per_nm²": -9.3, "change_of_work_function_eV": {"rev-vdW-DF2": -0.89, "r²SCAN+rVV10": -0.89, "optB88-vdW": -0.89, "BEEF-vdW": -0.82}, "tilt_of_each_tail_degrees": [62], "thickness_Å": 10.4, "gauche_bonds_within_the_cell's_tails": 0, "each_molecule's_bonds_to_the_face_Å": ["O–Ti 1.98, O–Ti 2.10"], "packings_relaxed_with_the_potential": 240, "DFT's_other_packings_above_it_eV_per_molecule": [0.06, 0.09]}], "between_the_densities": {"molecules_per_nm²_with_the_lowest_energy_per_molecule": {"rev-vdW-DF2": 2.61, "r²SCAN+rVV10": 2.61, "optB88-vdW": 2.61, "BEEF-vdW": 2.61}, "one_density_is_within_0.05_eV_of_the_lowest_in_every_method": true, "energy_of_each_added_molecule_eV": {"from 2.61 to 3.49 per nm²": {"rev-vdW-DF2": -2.5, "r²SCAN+rVV10": -2.8, "optB88-vdW": -3.2, "BEEF-vdW": -1.8}, "from 3.49 to 3.92 per nm²": {"rev-vdW-DF2": -1.2, "r²SCAN+rVV10": -1.0, "optB88-vdW": -1.6, "BEEF-vdW": -1.2}}, "note": "An added molecule's energy is a small difference between two layers, which magnifies their errors several times."}, "structure_of_one_layer": {"molecules_per_nm²": 3.49, "cell_Å": [[-8.591, 1.743, 0.0], [1.449, -6.973, 0.0], [0.0, 0.0, 48.0]], "atoms_Å": ["O -8.49 1.58 1.39 held", "H -6.45 -4.73 1.00 held", "O -4.30 0.87 2.00 held", "H -3.32 -5.46 1.43 held", "Ti -4.76 -3.49 3.27 held", "Ti -1.66 -5.23 3.27 held", "O -1.94 0.15 3.27 held", "O -2.82 -3.64 3.27 held", "O -4.30 0.87 4.54 held", "O -8.56 1.72 5.31", "Ti -4.27 0.85 6.57", "Ti -3.54 -2.64 6.54", "O -2.38 -4.22 6.58", "O -0.89 -6.28 6.52", "O -8.59 1.76 7.88", "O -4.27 0.83 8.53", "Ti -8.55 1.69 9.80", "Ti -1.62 -5.32 9.77", "O -1.92 0.10 9.89", "O -2.78 -3.69 9.78", "O -4.22 0.85 11.09", "O -4.66 -3.65 1.39 held", "H -4.07 -2.98 1.00 held", "O -0.47 -4.36 2.00 held", "H -0.94 -3.72 1.43 held", "Ti -2.38 -1.74 3.27 held", "Ti 0.72 -3.49 3.27 held", "O -6.70 -3.33 3.27 held", "O -0.44 -1.90 3.27 held", "O -0.47 -4.36 4.54 held", "O -4.73 -3.51 5.32", "Ti -0.43 -4.38 6.62", "Ti -1.15 -0.88 6.53", "O -0.00 -2.48 6.58", "O -7.09 -2.78 6.52", "O -4.76 -3.49 7.89", "O -0.38 -4.44 8.53", "Ti -4.72 -3.53 9.83", "Ti -7.73 -1.74 9.88", "O -6.68 -3.39 9.96", "O -0.37 -1.94 9.76", "O -0.50 -4.30 11.14", "O -2.28 -1.90 1.39 held", "H -1.69 -1.24 1.00 held", "O -6.68 -0.87 2.00 held", "H -7.15 -0.23 1.43 held", "Ti 0.00 0.00 3.27 held", "Ti -5.49 0.00 3.27 held", "O -4.32 -1.59 3.27 held", "O -5.20 -5.38 3.27 held", "O -6.68 -0.87 4.54 held", "O -2.35 -1.77 5.31", "Ti -6.65 -0.89 6.62", "Ti -5.92 -4.36 6.56", "O -6.22 1.01 6.57", "O -4.71 -1.04 6.53", "O -2.37 -1.75 7.86", "O -6.61 -0.94 8.54", "Ti -2.33 -1.83 9.76", "Ti -5.41 -0.00 9.99", "O -4.25 -1.64 9.93", "O -5.19 -5.43 9.86", "O -6.63 -0.90 11.12", "O -2.53 0.29 13.00", "P -1.44 -0.80 12.67", "O -2.04 -1.97 11.86", "O -0.21 -0.20 11.92", "C -0.92 -1.27 14.33", "C 0.07 -2.42 14.47", "C 0.34 -2.73 15.95", "C 1.28 -3.92 16.15", "C 1.52 -4.30 17.61", "C 2.44 -5.51 17.76", "C 2.71 -5.91 19.21", "C 3.64 -7.12 19.35", "C 3.91 -7.48 20.81", "C 4.81 -8.70 21.00", "C 5.04 -8.98 22.49", "C 5.86 -10.22 22.76", "F 6.04 -10.44 24.09", "F 5.27 -11.35 22.24", "F 7.10 -10.15 22.19", "H -1.01 -3.63 11.65", "H -1.85 -1.48 14.89", "H -0.50 -0.34 14.77", "H -0.32 -3.33 13.97", "H 1.02 -2.17 13.96", "H 0.76 -1.83 16.44", "H -0.63 -2.93 16.46", "H 2.24 -3.69 15.67", "H 0.87 -4.79 15.61", "H 0.55 -4.51 18.11", "H 1.96 -3.44 18.16", "H 1.98 -6.37 17.22", "H 3.40 -5.31 17.25", "H 1.76 -6.12 19.72", "H 3.16 -5.05 19.74", "H 4.60 -6.92 18.83", "H 3.19 -7.99 18.83", "H 2.95 -7.65 21.33", "H 4.37 -6.61 21.32", "H 4.35 -9.58 20.51", "H 5.79 -8.54 20.50", "H 4.08 -9.11 23.01", "H 5.56 -8.14 22.97", "O -4.60 -3.64 11.81", "P -5.05 -3.10 13.15", "O -5.20 -1.53 13.19", "O -6.43 -3.73 13.54", "C -3.85 -3.50 14.42", "C -3.83 -4.99 14.79", "C -2.70 -5.26 15.79", "C -2.68 -6.70 16.32", "C -1.55 -6.91 17.33", "C -1.51 -8.31 17.93", "C -0.37 -8.49 18.94", "C -0.32 -9.88 19.58", "C 0.81 -10.01 20.59", "C 0.80 -11.33 21.36", "C 1.90 -11.35 22.41", "C 2.00 -12.63 23.19", "F 2.98 -12.58 24.14", "F 0.83 -12.94 23.84", "F 2.29 -13.70 22.39", "H -5.81 -1.20 12.43", "H -4.06 -2.87 15.30", "H -2.88 -3.19 14.01", "H -4.80 -5.27 15.23", "H -3.69 -5.61 13.89", "H -1.73 -5.04 15.31", "H -2.80 -4.56 16.64", "H -2.57 -7.39 15.47", "H -3.65 -6.93 16.79", "H -1.66 -6.17 18.15", "H -0.58 -6.68 16.85", "H -2.48 -8.54 18.42", "H -1.40 -9.06 17.12", "H -0.48 -7.73 19.74", "H 0.59 -8.28 18.44", "H -0.21 -10.65 18.79", "H -1.29 -10.08 20.07", "H 0.73 -9.18 21.32", "H 1.78 -9.89 20.08", "H -0.18 -11.47 21.84", "H 0.94 -12.18 20.66", "H 1.75 -10.54 23.15", "H 2.89 -11.19 21.95", "H -3.22 0.50 12.27", "H -6.78 -4.39 12.82"]}, "run_times": ["rev-vdW-DF2 relaxation of a molecule in VASP, with the learned potential PET-MAD-S choosing the steps, 4 runs (43 atoms): 434 to 1,027 s each on 32 vCPUs (AMD EPYC).", "single points of a molecule in VASP, in rev-vdW-DF2, optB88-vdW, BEEF-vdW (43 atoms): 532 s on 32 vCPUs (AMD EPYC).", "single points of a molecule in VASP, in r²SCAN+rVV10 (43 atoms): 418 s on 32 vCPUs (AMD EPYC).", "search over packings with the learned potential PET-MAD-S and D3, 20 runs (89 to 213 atoms): 874 to 3,880 s each on 32 vCPUs (AMD EPYC, Intel Xeon).", "rev-vdW-DF2 relaxation in VASP, with the learned potential PET-MAD-S choosing the steps, 16 runs (63 to 213 atoms): 656 to 5,697 s each on 32 vCPUs (AMD EPYC, Intel Xeon).", "single points in VASP, in rev-vdW-DF2, optB88-vdW, BEEF-vdW, 5 runs (63 to 213 atoms): 378 to 1,990 s each on 32 vCPUs (AMD EPYC).", "single points in VASP, in r²SCAN+rVV10, 6 runs (42 to 213 atoms): 709 to 3,924 s each on 32 vCPUs (AMD EPYC).", "single points in VASP, in rev-vdW-DF2, with spin, 3 runs (85 to 213 atoms): 415 to 2,350 s each on 32 vCPUs (AMD EPYC, Intel Xeon).", "search over packings with the learned potential PET-MAD-S and D3, 10 runs (55 to 85 atoms): 195 to 857 s each on 16 vCPUs (AMD EPYC, Intel Xeon).", "rev-vdW-DF2 relaxation in VASP, with the learned potential PET-MAD-S choosing the steps, 3 runs (42 atoms): 748 to 1,228 s each on 16 vCPUs (AMD EPYC, Intel Xeon).", "single points in VASP, in rev-vdW-DF2, optB88-vdW, BEEF-vdW (42 atoms): 888 s on 16 vCPUs (AMD EPYC)."]}